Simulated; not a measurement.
{"property": "migration barrier, by several methods", "host": "LiF", "host_structure": "rock-salt", "defect": "vacancy of Li", "charge": -1, "unpaired_electrons": 0, "definition": "One hop of an atom of Li into the fully charged vacancy, over the shortest distance between two sites of that element (in r²SCAN's perfect crystal, 2.82 Å), counted from the lower of its two ends. It had one elastic band, and no other path or form was sought, so it needn't be the barrier to long-range diffusion. That charge needn't be the stable one.", "in_every_method": "The structures are r²SCAN's, in fixed supercells on the host's r²SCAN lattice, and the other methods' values are at those. A method shares the doubts of those that it builds on. There is no zero-point, thermal or spin–orbit term, and the two functionals have no added dispersion term. The supercells have no spin polarisation. A charged cell has a uniform background, and no correction, which would nearly cancel in a barrier.", "check_against_measurements": "The measured barriers were in cubic halides, LiH, MgO and SrTiO₃, and all but one were under 1 eV, so they say little of other oxides, nitrides or higher charges, whose errors may be several times as large.", "methods": [{"method": "r²SCAN", "program": "dft", "how": "Plane-wave PAW DFT at 520 eV, in 216 sites. The structures were relaxed with Γ alone, and the value is from single points with one mean-value k-point.", "known_error": "It missed 18 measured barriers of vacancies in simple salts and oxides by 0.10 eV on average (at worst 0.34 too low).", "barrier_eV": 0.69, "energies_of_the_band's_images_as_relaxed_eV": [0.0, 0.15, 0.55, 0.69, 0.55, 0.16, 0.0]}, {"method": "HSE06", "program": "dft", "how": "r²SCAN's value, plus the change from r²SCAN to HSE06 in self-consistent single points, in 64 sites at 520 eV with one mean-value k-point.", "known_error": "It missed 18 measured barriers of vacancies in simple salts and oxides by 0.12 eV on average (at worst 0.38 too low).", "barrier_eV": 0.64}, {"method": "RPA+ on r²SCAN's orbitals", "program": "dft", "how": "r²SCAN's value, plus the change from r²SCAN to exact exchange with random-phase correlation and a local short-range correction, evaluated once on r²SCAN's orbitals. That is for the whole cell of 64 sites at 500 eV, without the cores' correlation, at the one k-point (½, ½, 0).", "known_error": "It missed 18 measured barriers of vacancies in simple salts and oxides by 0.09 eV on average (at worst 0.33 too low). Another k-point moved its change by up to 0.24 eV in a test with a small gap, and by 0.03 or less in four others.", "barrier_eV": 0.68, "each_run_with_its_scf": ["2.6 minutes on 32 vCPUs, with 13 GiB", "2.3 minutes on 32 vCPUs, with 13 GiB"]}, {"method": "RPA+ on HSE06's orbitals", "program": "dft", "how": "HSE06's value, plus the change from HSE06 to exact exchange with random-phase correlation and a local short-range correction, evaluated once on HSE06's orbitals. That is for the whole cell of 64 sites at 500 eV, without the cores' correlation, at the one k-point (½, ½, 0).", "known_error": "It missed 18 measured barriers of vacancies in simple salts and oxides by 0.09 eV on average (at worst 0.34 too low). Other k-points moved its change by up to 0.05 eV in five hops in Si and Ge.", "barrier_eV": 0.68, "each_run_with_its_scf": ["3.3 minutes on 32 vCPUs, with 14 GiB", "2.9 minutes on 32 vCPUs, with 14 GiB"]}, {"method": "CCSD(T) embedded in RPA+", "program": "dft", "how": "The value in RPA+ on HSE06's orbitals, plus the change when coupled cluster with singles, doubles and perturbative triples replaces it for 62 electrons on and around 3 Li and 7 F, in the same cell and at the same k-point. It keeps about 8 to 11 virtual natural orbitals for each occupied one, with an MP2 correction for more. The rest of the crystal stays in RPA+.", "known_error": "It missed 18 measured barriers of vacancies in simple salts and oxides by 0.09 eV on average (at worst 0.34 too low). A larger region or more virtual orbitals moved it by up to 0.03 eV in five simple closed-shell hops.", "barrier_eV": 0.68, "each_run_with_its_scf_and_rpa": ["18.9 minutes on 32 vCPUs, with 39 GiB", "18.6 minutes on 32 vCPUs, with 39 GiB"]}], "warnings_in_those_runs": {"correlation_precision": "With these settings, the correlated method runs partly below double precision."}, "structures": {"about": "r²SCAN's places in the smaller cell, in Å, of the atoms near the change, at the minimum and then at the saddle, where like atoms are paired by nearness. A star marks CCSD(T)'s region.", "unit_cell_ang": [[3.989, 0.0, 0.0], [0.0, 3.989, 0.0], [0.0, 0.0, 3.989]], "supercell_ang": [[7.979, 0.0, 0.0], [0.0, 7.979, 0.0], [0.0, 0.0, 7.979]], "atoms": ["Li* 0.00 0.00 0.00 → 0.42 0.94 0.94", "F* 0.00 -0.17 1.93 → -0.02 -0.23 2.10", "F* 0.00 1.93 -0.17 → -0.02 2.10 -0.23", "F* 1.99 -0.06 -0.06 → 1.97 0.01 0.01", "F* -1.99 -0.06 -0.06 → -2.07 -0.04 -0.04", "F* 2.10 1.93 1.93 → 1.97 1.86 1.86", "F* 0.00 -0.08 -2.06 → 0.00 -0.06 -2.14", "F* 0.00 -2.06 -0.08 → 0.00 -2.14 -0.06", "Li* 1.93 0.00 1.93 → 2.09 -0.16 2.03", "Li* 1.93 1.93 0.00 → 2.09 2.03 -0.16", "Li -1.93 0.00 1.93 → -1.98 -0.05 1.93", "Li -1.93 1.93 0.00 → -1.98 1.93 -0.05", "Li 0.00 1.93 -2.06 → -0.02 1.91 -2.08", "Li 0.00 -2.06 1.93 → -0.02 -2.08 1.91", "F -2.10 1.93 1.93 → -2.07 1.91 1.91", "Li 1.98 -0.05 -2.06 → 1.92 -0.04 -2.00", "Li 1.98 -2.06 -0.05 → 1.92 -2.00 -0.04", "Li -1.98 -0.05 -2.06 → -1.93 -0.04 -1.99", "Li -1.98 -2.06 -0.05 → -1.93 -1.99 -0.04", "Li 0.00 -2.06 -2.06 → -0.01 -2.01 -2.01", "Li 0.00 0.00 3.87 → -0.02 -0.04 3.95", "Li 0.00 3.87 0.00 → -0.02 3.95 -0.04", "F 0.00 1.93 4.04 → 0.00 1.94 4.01", "F 0.00 4.04 1.93 → 0.00 4.01 1.94"]}, "run_times": ["r²SCAN relaxation of the crystal, in the DFT code (8 atoms): 9 s on 16 vCPUs (AMD EPYC).", "r²SCAN relaxation, in the DFT code, 4 runs (63 to 215 atoms): 7 to 20 s each on 16 vCPUs (AMD EPYC).", "r²SCAN elastic band, in the DFT code, 2 runs (63 to 215 atoms): 25 to 57 s each on 32 vCPUs (AMD EPYC).", "r²SCAN single point, in the DFT code, 4 runs (63 to 215 atoms): 6 to 23 s each on 16 vCPUs (AMD EPYC, Intel Xeon).", "HSE06 single point, in the DFT code, 2 runs (63 atoms): 15 s each on 16 vCPUs (AMD EPYC).", "RPA+ single point on r²SCAN's orbitals, in the DFT code, 2 runs (63 atoms): 139 to 156 s each on 32 vCPUs (AMD EPYC).", "RPA+ single point on HSE06's orbitals, in the DFT code, 2 runs (63 atoms): 173 to 197 s each on 32 vCPUs (AMD EPYC).", "CCSD(T) within RPA+ single point on HSE06's orbitals, in the DFT code, 2 runs (63 atoms): 1,121 to 1,136 s each on 32 vCPUs (AMD EPYC)."]}